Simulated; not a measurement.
{"series": "The Σ9 (114)[1-10] symmetric tilt boundary in diamond crystals", "what_changes": "the crystal", "about": "These values are gathered from the members' own records, and the series may have further members that aren't given here. A pair of members is compared in the methods that have both. The methods disagree on it if two put it in opposite orders, each by more than any stated margin, and it's otherwise too close to tell if one is within that margin. Signs are counted likewise. A percentage is null where the mean size is within the margin. Agreement between methods doesn't show that they're right.", "quantities": [{"quantity": "the boundary's energy, in J/m²", "methods_and_checks": ["DFT at 0 K in the DFT code, on the lowest form that a search with potentials found, but for any that was set aside. r²SCAN relaxed it, and HSE06 and PBEsol are single points, scaled to their own bulk volumes. The parted faces keep the boundary's repeat, with no larger reconstruction, and may keep part of the boundary. A larger repeat or a further search may find a weaker cut. Our energies of semiconductors' boundaries have no lab check, as we found no usable measurement in Si or Ge."], "members": [{"member": "C", "note": "Few or none of the search's random starts led straight to this form, so a lower one may well exist.", "r²SCAN": 2.494, "HSE06": 2.504, "PBEsol": 2.365}, {"member": "Ge", "note": "Few or none of the search's random starts led straight to this form, so a lower one may well exist. The grains are distorted even in their middles (an atom's neighbours lie up to 0.34 Å from their places), so the two boundaries interact. 77% of the cell's atoms fit neither grain, so this is a wide layer, perhaps of another phase, whose energy needn't be a sharp boundary's and may depend on the cell.", "r²SCAN": 0.36, "HSE06": 0.336, "PBEsol": 0.296}, {"member": "Si", "note": "Few or none of the search's random starts led straight to this form, so a lower one may well exist. The grains are distorted even in their middles (an atom's neighbours lie up to 0.14 Å from their places), so the two boundaries interact. ", "r²SCAN": 0.45, "HSE06": 0.426, "PBEsol": 0.364}], "agreement": {"margin": 0.02, "all methods": {"on_each_member's_sign": {"agree": 3, "disagree": 0}, "on_each_pair's_order": {"agree": 3, "disagree": 0}}, "HSE06 against r²SCAN": {"on_each_member's_sign": {"agree": 3, "disagree": 0}, "on_each_pair's_order": {"agree": 3, "disagree": 0}, "mean_difference": -0.0127, "mean_absolute_difference_as_percent_of_the_mean_size": 1.8, "mean_absolute_difference_in_changes_between_members_as_percent_of_their_mean_size": 1.6}, "PBEsol against r²SCAN": {"on_each_member's_sign": {"agree": 3, "disagree": 0}, "on_each_pair's_order": {"agree": 3, "disagree": 0}, "mean_difference": -0.093, "mean_absolute_difference_as_percent_of_the_mean_size": 8.4, "mean_absolute_difference_in_changes_between_members_as_percent_of_their_mean_size": 3.0}}}, {"quantity": "the work of separation, in J/m²", "methods_and_checks": ["DFT at 0 K in the DFT code, on the lowest form that a search with potentials found, but for any that was set aside. r²SCAN relaxed it, and HSE06 and PBEsol are single points, scaled to their own bulk volumes. The parted faces keep the boundary's repeat, with no larger reconstruction, and may keep part of the boundary. A larger repeat or a further search may find a weaker cut. Our energies of semiconductors' boundaries have no lab check, as we found no usable measurement in Si or Ge."], "members": [{"member": "C", "note": "Few or none of the search's random starts led straight to this form, so a lower one may well exist.", "r²SCAN": 6.99, "HSE06": 7.82, "PBEsol": 7.63}, {"member": "Ge", "note": "Few or none of the search's random starts led straight to this form, so a lower one may well exist. The grains are distorted even in their middles (an atom's neighbours lie up to 0.34 Å from their places), so the two boundaries interact. 77% of the cell's atoms fit neither grain, so this is a wide layer, perhaps of another phase, whose energy needn't be a sharp boundary's and may depend on the cell.", "r²SCAN": 2.03, "HSE06": 1.99, "PBEsol": 1.85}, {"member": "Si", "note": "Few or none of the search's random starts led straight to this form, so a lower one may well exist. The grains are distorted even in their middles (an atom's neighbours lie up to 0.14 Å from their places), so the two boundaries interact. ", "r²SCAN": 2.78, "HSE06": 2.81, "PBEsol": 2.61}], "agreement": {"margin": 0.04, "all methods": {"on_each_member's_sign": {"agree": 3, "disagree": 0}, "on_each_pair's_order": {"agree": 3, "disagree": 0}}, "HSE06 against r²SCAN": {"on_each_member's_sign": {"agree": 3, "disagree": 0}, "on_each_pair's_order": {"agree": 3, "disagree": 0}, "mean_difference": 0.273, "mean_absolute_difference_as_percent_of_the_mean_size": 7.6, "mean_absolute_difference_in_changes_between_members_as_percent_of_their_mean_size": 17.5}, "PBEsol against r²SCAN": {"on_each_member's_sign": {"agree": 3, "disagree": 0}, "on_each_pair's_order": {"agree": 3, "disagree": 0}, "mean_difference": 0.0967, "mean_absolute_difference_as_percent_of_the_mean_size": 8.4, "mean_absolute_difference_in_changes_between_members_as_percent_of_their_mean_size": 16.5}}}, {"quantity": "the excess volume, in Å³/Å²", "methods_and_checks": ["DFT at 0 K in the DFT code, on the lowest form that a search with potentials found, but for any that was set aside. r²SCAN relaxed it, and HSE06 and PBEsol are single points, scaled to their own bulk volumes. The parted faces keep the boundary's repeat, with no larger reconstruction, and may keep part of the boundary. A larger repeat or a further search may find a weaker cut. Our energies of semiconductors' boundaries have no lab check, as we found no usable measurement in Si or Ge."], "members": [{"member": "C", "note": "Few or none of the search's random starts led straight to this form, so a lower one may well exist.", "r²SCAN": 0.3}, {"member": "Ge", "note": "Few or none of the search's random starts led straight to this form, so a lower one may well exist. The grains are distorted even in their middles (an atom's neighbours lie up to 0.34 Å from their places), so the two boundaries interact. 77% of the cell's atoms fit neither grain, so this is a wide layer, perhaps of another phase, whose energy needn't be a sharp boundary's and may depend on the cell.", "r²SCAN": 0.37}, {"member": "Si", "note": "Few or none of the search's random starts led straight to this form, so a lower one may well exist. The grains are distorted even in their middles (an atom's neighbours lie up to 0.14 Å from their places), so the two boundaries interact. ", "r²SCAN": 0.36}]}]}